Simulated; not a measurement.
{"reaction": "Hf(NH2)F3 + NH3 → Hf(NH2)2F2 + HF", "what": "Protolysis in the gas: the NH2 of NH3 takes the place of F on Hf, and that leaves with its H.", "about": "One reaction of two uncharged molecules in the gas. The first is a precursor for atomic layer or chemical vapour deposition, a fragment of one or the product of its earlier exchanges, and the other a co-reactant, etchant, by-product or radical that it may meet. Such reactions run where doses overlap, and are only analogues of those on a surface. The reaction was listed by rule, so the same pair may react faster in another way, and its molecules may never have been made. Each is taken as a monomer, though some, such as BH3 and many of Al's, dimerise. Formulas show which atoms are joined, and no multiple bonds.", "method": {"program": "PySCF 2.15.1, in Gaussian basis sets with density fitting. Elements beyond Kr have scalar-relativistic core potentials, and lighter ones no relativity.", "search": "The learned potential OrbMol-v2 searched each molecule's shapes, conformers and spins. It sought the path from random guesses with the bonds half made, and by drawing the free molecules together, and followed each saddle down on both sides. Isomers of one complex are taken to interconvert freely.", "structures": "The lowest few forms of each molecule and the lowest path's saddles were relaxed in ωB97X-D3(BJ), in def2-TZVP with def2-SVP on C and H. So were that path's intermediates, and the reactants' complex and the deepest one where the potential binds them by over 34 kJ/mol, in one whole spin. That functional also gave the harmonic vibrations (by finite differences), the dipoles, the Mayer bond orders and the Hirshfeld charges, whose free atoms are spherical, spin-restricted Hartree–Fock ones.", "energies": "Single points on those structures in def2-TZVPD, with no counterpoise correction. ωB97M-V is the main method, and each molecule has the spin that is lowest in it. Open shells are unrestricted, and so is a singlet saddle, pair's complex or molecule with a partly filled d shell, where ωB97X-D3(BJ) finds that lower. Those states were tested for stability only in that functional, from which the others start. The d⁰ molecules of Cr, Ru and Os were tested too, unless a doubt says otherwise, but are taken as open shells only where all four functionals prefer that by 8 kJ/mol or more, since exact exchange favours it. Other singlet molecules are restricted and untested. r²SCAN has no exact exchange, and usually puts barriers too low. Spin–orbit coupling is left out, but for the levels of free O, OH and halogen atoms, which are from separate first-order PBE0 runs in our DFT code.", "CCSD(T)": "On restricted Hartree–Fock orbitals with a frozen core, in def2-TZVPP, plus MP2's change on going to def2-QZVPP. It isn't extrapolated to a complete basis. Transition metals' outer s and p shells, and the d shells of Ga to Br and In to I, are correlated in these valence bases with no counterpoise correction, which overbinds their saddles and complexes (by up to 26 kJ/mol, or 39%, in a few tests in MP2).", "thermal_terms": "Ideal gases at 1 bar, of rigid rotors with unscaled harmonic vibrations, each in one conformer. The entropy of modes under about 100 cm⁻¹ is damped by Grimme's formula. All the methods share these terms.", "rates": "Transition-state theory from the free reactants over each saddle, with Eckart's tunnelling. That is in series with their meeting, as hard spheres 5 Å across, and with the products' parting, by detailed balance with such a meeting (or for a single product, with its falling apart at kT/h). They're forward rates, in the limit of high pressure, with any complex in a steady state. An error of 10 kJ/mol changes one eightfold at 300 °C. The shared entropies' error can be tenfold too, and isn't in the spread."}, "known_errors": ["Against measurements on small molecules, ωB97M-V missed three of our five marks. Its reaction enthalpies are off by 7 kJ/mol on average (8%) in 27 cases with no transition metal, which passed, and by 20 (24%) in 14 with one, which missed. Its 16 rates of abstraction are off threefold on average, which passed. Its 12 other rates are off twentyfold, and their changes between like cases by 106%, which missed. The worst are its only two of transition metals: Ti(NMe2)4 with NH3 is ten million times too slow, for no known reason, and Fe(CO)4 with H2, which changes spin, 20,000 times too fast. Its 20 activation energies are off by 7 kJ/mol (42%), which missed. In that order CCSD(T), which lacks that Ti case, is off by 6%, 16%, elevenfold, eightfold and 21%. Four more cases have no calculated rate. Nearly all the rates are of silanes and germanes, and none is of Mo, W, Ru, Rh or Ir, nor of an exchange between centres, a silylation, an addition to an oxo or a transfer of O.", "In 47 random cases with a rate, most of them small, a separate search from other random starts gave one over ten times higher in 1 (2%), by 300,000 times, and over ten times lower in 2.", "DFT refines only the potential's lowest saddle for a stage, unless that fails. "], "molecules": {"Hf(NH2)F3": {"spin": "singlet", "reacting_bonds": ["Hf–F 1.92 Å, order 0.96"], "charges_e": ["Hf +0.98"], "dipole_D": 2.46, "symmetry_number": 1}, "NH3": {"spin": "singlet", "reacting_bonds": ["H–N 1.01 Å, order 1.00"], "dipole_D": 1.7, "symmetry_number": 3}, "Hf(NH2)2F2": {"spin": "singlet", "reacting_bonds": ["Hf–N 2.03 Å, order 1.08"], "charges_e": ["Hf +0.90"], "dipole_D": 2.69, "symmetry_number": 1}, "HF": {"spin": "singlet", "reacting_bonds": ["H–F 0.93 Å, order 0.97"], "dipole_D": 1.9, "symmetry_number": 1}}, "reaction_enthalpy_at_298_K_kJ_mol": {"ωB97M-V": 110.8, "PW6B95-D3(BJ)": 111.5, "PBE0-D3(BJ)": 108.2, "r²SCAN-D4": 116.3, "CCSD(T)": 107.3, "range": "9.0 kJ/mol, 8% of their mean size", "signs": "agree"}, "of_which_zero_point_kJ_mol": -6.0, "reaction_entropy_at_298_K_J_mol_K": -6.3, "ωB97M-V_reaction_free_energy_at_1_bar_kJ_mol": {"100 °C": 113.0, "200 °C": 113.1, "300 °C": 112.8, "400 °C": 112.4}, "paths": [{"whole_spin": "singlet", "tries": 72, "path": "The lowest found. A lower one may exist.", "stages": [{"no_barrier": "On the potential the free products can fall together into the reactants' complex with no barrier. ωB97X-D3(BJ) single points at 21 places on that approach, from +1 to -220 kJ/mol over those molecules in their lowest spins, show none over 4 kJ/mol, though one between two of them wouldn't show, and that functional and basis tend to bind more than ωB97M-V does."}], "lowest_complexes_found": [{"what": "the reactants' complex", "enthalpy_over_the_free_reactants_at_298_K_kJ_mol": {"ωB97M-V": -90.9, "PW6B95-D3(BJ)": -84.4, "PBE0-D3(BJ)": -85.5, "r²SCAN-D4": -88.6, "range": "6.5 kJ/mol, 7% of their mean size", "signs": "agree"}, "entropy_at_298_K_J_mol_K": -146.3, "parting": ["Hf–F 1.94 Å, order 0.92", "H–N 1.02 Å, order 0.97"], "forming": ["Hf–N 2.42 Å, order 0.32", "H–F 2.86 Å, order 0.00"], "charge_on_the_first_reactants_atoms_e": -0.27}]}], "rates": {"no_saddle": "The methods enter only by the reaction's free energy, so their agreement says nothing of the rate's error.", "°C": [100, 200, 300, 400], "log10_rate_constant_cm3_per_molecule_and_s": {"ωB97M-V": [-25.1, -21.7, -19.5, -17.9], "PW6B95-D3(BJ)": [-25.2, -21.8, -19.5, -17.9], "PBE0-D3(BJ)": [-24.7, -21.4, -19.2, -17.7], "r²SCAN-D4": [-25.9, -22.3, -20.0, -18.3], "CCSD(T)": [-24.6, -21.3, -19.2, -17.6], "range": [1.3, 1.0, 0.8, 0.7]}, "ωB97M-V_log10_chance_per_collision": [-15.8, -12.5, -10.3, -8.8], "ωB97M-V_limited_at_300_°C_by": "the products' parting, so this is only a ceiling, and the need to line up can make the real rate far lower"}, "run_times": ["search over shapes, conformers and spins, with the learned potential OrbMol-v2, 4 runs (2 to 9 atoms): 12 to 36 s each on 4 vCPUs (AMD EPYC).", "ωB97X-D3(BJ) relaxations and vibrations, and single points in four functionals, in PySCF, 2 runs (7 to 9 atoms): 117 to 234 s each on 8 vCPUs (AMD EPYC).", "ωB97X-D3(BJ) relaxations and vibrations, and single points in four functionals, in PySCF, 2 runs (2 to 4 atoms): 10 to 16 s each on 4 vCPUs (AMD EPYC).", "search for a reaction's path, with the learned potential OrbMol-v2 (11 atoms): 268 s on 16 vCPUs (AMD EPYC).", "ωB97X-D3(BJ) single points along a path, in PySCF (11 atoms): 244 s on 8 vCPUs (Intel Xeon).", "ωB97X-D3(BJ) relaxation of a complex, its vibrations, and single points in four functionals, in PySCF (11 atoms): 353 s on 8 vCPUs (AMD EPYC).", "CCSD(T) in a triple-zeta basis, and MP2 in that and a quadruple-zeta one, in PySCF, 2 runs (7 to 9 atoms): 198 to 600 s each on 8 vCPUs (AMD EPYC).", "CCSD(T) in a triple-zeta basis, and MP2 in that and a quadruple-zeta one, in PySCF, 2 runs (2 to 4 atoms): 4 to 8 s each on 4 vCPUs (AMD EPYC)."]}